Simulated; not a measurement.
{"formula": "Ba5Pt2O9(O2)", "space_group": "C2/c", "property": "effective masses", "method": {"name": "r²SCAN without spin–orbit coupling or phonons, as the bare bands' conductivity masses, averaged over each edge's carriers at 300 K", "program": "The DFT code and BoltzTraP2 26.3.1", "known_error": "Our tests don't cover masses that fail their checks, or that are from a gap under 0.1 eV."}, "notes": ["Carrier masses, by BoltzTraP2 on the DFT code's bands in r²SCAN without spin–orbit coupling, whose gap is 0.08 eV. They are averaged over the carriers in all of a band edge's valleys at 300 K, with one relaxation time. The figures in these notes are only a guide, and aren't given as values.", "The remaining notes are on the crystal's structure and ground state.", "r²SCAN can choose the wrong magnetic order, or give one to a crystal that really has none."], "caution": "Some of these results are doubtful; see the notes after them.", "values": {"electron_mass_mₑ": null, "hole_mass_mₑ": null}, "structure": {"cell": {"a": 5.983, "b": 10.27, "c": 18.294, "beta": 90.39}, "sites": [["Ba", "4e", 0, 0.1676, 0.25], ["Ba", "8f", 0.0026, 0.5019, 0.1367], ["Ba", "8f", 0.0022, 0.1668, 0.4845], ["Pt", "8f", 0.0051, 0.1652, 0.6743], ["O", "4e", 0, 0.6867, 0.25], ["O", "8f", 0.0033, 0.0059, 0.6193], ["O", "8f", 0.1068, 0.4645, 0.4994], ["O", "8f", 0.223, 0.0942, 0.7527], ["O", "8f", 0.2241, 0.2431, 0.891], ["O", "8f", 0.2401, 0.2472, 0.6198]], "relaxed_in": "r²SCAN", "starting_structure": "a guess, made by putting other elements into another crystal's structure, and relaxing or resizing it with learned potentials"}, "ground_state": {"method": "r²SCAN", "program": "dft", "energy_above_hull_meV_per_atom": 3, "magnetic_order": "antiferromagnetic", "kind_of_order_is_decided_in_this_method": false}, "notes_on_the_results": {"notes": ["Electrons: 6.45 mₑ at 17° from c, 14.5 along b and 18.7 at 17° from the normal to the bc plane, with a harmonic mean of 10.8. Their density-of-states mass, with all bands and valleys, is 8.65 mₑ. At the edge's own wavevector, the next band of its spin lies 0.06 eV higher. Among the states within 0.1 eV of the edge, that vertical distance falls to zero.", "Holes: 6.03 mₑ at 6° from a, 11.6 along b and 26.3 at 6° from the normal to the ab plane, with a harmonic mean of 10.3. Their density-of-states mass, with all bands and valleys, is 8.06 mₑ. Two bands of one spin meet at the edge, to within 5 meV.", "The magnetic cell is twice as large as the crystal's primitive cell. That folds the bands, so the next band can be the same one, brought from another wavevector.", "With a gap under 0.1 eV the masses are unsure, since a slight error in the levels could close it, or change a light mass greatly.", "The remaining notes are on the crystal's structure and ground state.", "The magnetic order is undecided, since the lowest states are too close to rank with confidence.", "The ground state's band edges weren't searched for again with spin–orbit coupling, so its gap with that may be too wide.", "In r²SCAN, a gap as narrow as this crystal's is often half the real one, or less.", "The moments vanish in a run with spin–orbit coupling, so the magnetic order that is given may exist only without it."]}, "run_times": {"this_property": ["r²SCAN single point with band energies, 7 runs (72 atoms, 96 k-points, spin-polarised): from 2.5 min (bands at 20 k-points) to 13 min (bands at 160 k-points) on 16 vCPUs, summing to 45 min.", "BoltzTraP2, band interpolation and Boltzmann transport (72 atoms, 42 bands, 190 irreducible k-points): 7 s on 4 vCPUs (AMD EPYC).", "Together these used 12 vCPU-hours."]}}